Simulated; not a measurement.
{"material": "Ama2 Sr₂SnS₄(100) on R-3m CaCN₂(01-12)", "family": "junctions of semiconductors and insulators", "design": {"substrate": "CaCN2", "film": "Sr2SnS4", "fit": 1}, "method": "One abrupt interface between two stoichiometric slabs in vacuum, at 0 K, with the film strained to the substrate. Indices are on the axes of each space group's standard setting. Each crystal was relaxed beforehand in r²SCAN+rVV10 in VASP. The learned potential PET-MAD ranked its faces and endings, and with D3 chose the arrangement, and but for magnetic metals and some other magnets set the film's thinning and inner displacements and each slab's far face, which DFT holds as they are. r²SCAN+rVV10 in our DFT code (PAW, 480 eV, dipole correction) relaxed up to 6 Å on each side of the interface, and the same atoms of each slab alone, for up to three pairs of endings. The values are those of the pair with the highest work of separation less the cost of its two cuts, which is the potential's less what the bare slabs gain in DFT. Band edges are those of the unstrained bulk crystals in HSE06, plus any spin–orbit shift from r²SCAN in VASP, lined up by the atoms' potentials in each slab's middle, and followed to the interface along any field there.", "check_against_measurements": {"summary": "The valence offsets were compared with published measurements on 103 pairs, whatever face was measured, and the conduction offsets on 40, many of them derived from measured gaps. They were 0.91 and 0.93 eV off (root mean square). Half of the valence offsets were within 0.38 eV, but 19 missed by over 1 eV, and the worst by 3.9 eV. Sorted afterwards, those with a face that is said to be made neutral by a partly filled plane, or with a warning of a field, did no better than predicting no change, and those with a gap of over 6 eV were about 1.2 eV off. The work and the dipole are unchecked. About a fifth of the library was added after this comparison: most of its magnets, ordered alloys and semimetals, every crystal of over 24 atoms, and those with Pr, Nd or a noble gas.", "properties": {"valence offset": {"bar": "missed, with a mean error in a change of 0.92 eV, against a bar of 0.35 and 1.76 for predicting no change", "least_change_taken_as_resolved": "0.95 eV"}, "conduction offset": {"bar": "missed, with a mean error in a change of 0.70 eV, against a bar of 0.35 and 1.42 for predicting no change", "least_change_taken_as_resolved": "0.95 eV"}}}, "known_limit": "Our DFT code often warns that a k-mesh, which is shifted off Γ, lacks the crystal's symmetry. For 107 bulk crystals with that warning, the HSE06 gaps were within 0.1 eV of VASP's. Its effect on the slabs is untested.", "warnings": ["Nothing tests how far the two crystals would react in time, or whether this interface could be grown. Other faces, endings or oxygen contents can give very different values."], "caution": "Some of these results are doubtful; see the notes after them.", "substrate": {"formula": "CaCN2", "space_group": "R-3m", "lattice_lengths_A": [3.667, 3.667, 14.834], "face": "(01-12)", "cells_in_the_ending": 1, "outer_planes_before_relaxing": "N, CaC at 0.5 Å, N at 1.0 Å, N at 2.9 Å", "on_the_relaxed_bare_face": "each element's outermost atom lies at a depth of 0.0 Å for N, 0.4 Å for C and 0.4 Å for Ca", "hse06_gap_eV": 4.85, "r2scan_rvv10_gap_without_spin_orbit_coupling_eV": 3.92, "spin_orbit_coupling_included": false, "bare_ionisation_energy_eV": 5.4, "bare_electron_affinity_eV": 0.55}, "film": {"formula": "Sr2SnS4", "space_group": "Ama2", "lattice_lengths_A": [9.994, 10.327, 7.275], "face": "(100)", "cells_in_the_ending": 2, "outer_planes_before_relaxing": "Sr, S₂ at 0.5 Å, Sr₂Sn₂S₄ at 2.5 Å", "on_the_relaxed_bare_face": "each element's outermost atom lies at a depth of 0.0 Å for Sr, 0.1 Å for S and 1.9 Å for Sn", "note": "The lattice lengths are the unstrained crystal's, and the bare levels the strained film's.", "hse06_gap_eV": 3.59, "r2scan_rvv10_gap_without_spin_orbit_coupling_eV": 3.03, "spin_orbit_coupling_included": true, "bare_ionisation_energy_eV": 5.74, "bare_electron_affinity_eV": 2.15}, "fit": "2 cells of Sr₂SnS₄(100) on 4 of CaCN₂(01-12), with [001] along [2-1-10], in 78.9 Å² and 168 atoms; the film is strained by +4.2% and +0.8% in the plane and −1.9% along its normal", "values": {"valence_offset_eV": -0.54, "conduction_offset_eV": -1.81, "work_of_separation_J_per_m2": 0.52, "shortest_distance_across_A": 2.6, "interface_dipole_eV": -0.2, "alignment": "staggered (type II), with the lower conduction edge in Sr₂SnS₄ and the higher valence edge in CaCN₂"}, "standard_errors": {}, "definitions": {"valence_offset_eV": "The film's valence edge less the substrate's.", "conduction_offset_eV": "The film's conduction edge less the substrate's.", "work_of_separation_J_per_m2": "The energy to part the interface into two relaxed slabs, with the film still strained.", "shortest_distance_across_A": "The shortest distance between an atom of the substrate and one of the film.", "interface_dipole_eV": "How far joining raises the film's levels against the substrate's, from where a common vacuum level puts them."}, "search": ["the learned potential PET-MAD, with D3's dispersion, relaxed 32 placings, and has a work of separation of 0.54 J/m² for this one", "CaCN₂ ends, before relaxing and in one cell of its face, in N, CaC at 0.5 Å, N at 1.0 Å, N at 2.9 Å", "Sr₂SnS₄(100) is made neutral by a partly filled outer plane, and ends, before relaxing and in 2 cells of its face, in Sr, S₂ at 0.5 Å, Sr₂Sn₂S₄ at 2.5 Å"], "other_endings": [], "bonding": "shortest distance across 2.60 Å (Sr–N, the film's atom first); contacts within 1.17 times their covalent radii and 0.7 Å of both atoms' shortest: Sr–N 2.5 per nm² at 2.60–2.77 Å, S–Ca 2.5 per nm² at 2.91–2.95 Å, Sr–C 1.3 per nm² at 2.99 Å", "structure": {"cell_A": [[7.334, 0.0, 0.0], [0.0, 10.758, 0.0], [0.0, 0.0, 53.76]], "symbols": "N Ca C N N Ca C N N Ca C N N Ca C N N Ca C N N Ca C N N Ca C N N Ca C N N Ca C N N Ca C N N Ca C N N Ca C N N Ca C N N Ca C N N Ca C N N Ca C N N Ca C N N Ca C N N Ca C N N Ca C N N Ca C N N Ca C N N Ca C N N Ca C N N Ca C N N Ca C N N Ca C N N Ca C N Sr S S Sr Sn S S Sr Sn S S S S Sr Sr S S Sr Sn S S Sr Sn S S S S Sr Sr S S Sr Sn S S Sr Sn S S S S Sr Sr S S Sr Sn S S Sr Sn S S S S Sr", "substrate_atoms": 112, "positions_from_the_learned_potential_A": [[1.84, 1.68, 7.31], [0.0, 3.15, 7.75], [1.84, 0.52, 7.67], [1.84, 4.72, 8.06], [7.33, 2.97, 10.15], [1.84, 4.52, 10.57], [0.0, 1.83, 10.61], [3.67, 0.7, 11.07], [1.83, 4.2, 13.03], [0.0, 0.38, 13.51], [1.83, 3.07, 13.51], [1.83, 1.94, 14.0], [0.0, 0.07, 15.95], [1.83, 1.63, 16.43], [0.0, 4.32, 16.43], [3.67, 3.19, 16.92], [1.83, 1.32, 18.87], [0.0, 2.88, 19.35], [1.83, 0.19, 19.35], [1.83, 4.44, 19.83], [0.01, 2.58, 21.78], [1.83, 4.16, 22.27], [0.0, 1.43, 22.2], [3.69, 0.34, 22.85], [1.83, 3.92, 24.74], [0.01, 10.75, 24.93], [1.79, 2.75, 25.11], [1.73, 1.59, 25.51], [1.84, 7.06, 7.31], [0.0, 8.53, 7.75], [1.84, 5.9, 7.67], [1.84, 10.1, 8.06], [7.33, 8.34, 10.15], [1.84, 9.9, 10.57], [0.0, 7.21, 10.61], [3.67, 6.07, 11.07], [1.83, 9.58, 13.03], [0.0, 5.76, 13.51], [1.83, 8.45, 13.51], [1.83, 7.32, 14.0], [0.0, 5.45, 15.95], [1.83, 7.01, 16.43], [0.0, 9.7, 16.43], [3.67, 8.57, 16.92], [1.83, 6.7, 18.87], [0.0, 8.26, 19.35], [1.83, 5.57, 19.35], [1.83, 9.82, 19.83], [0.0, 7.95, 21.82], [1.87, 9.5, 22.29], [7.32, 6.81, 22.28], [3.68, 5.67, 22.74], [1.87, 9.3, 24.75], [7.32, 5.52, 25.21], [1.87, 8.12, 25.14], [1.86, 6.95, 25.48], [5.5, 1.68, 7.31], [3.67, 3.15, 7.75], [5.5, 0.52, 7.67], [5.5, 4.72, 8.06], [3.67, 2.97, 10.15], [5.5, 4.52, 10.57], [3.67, 1.83, 10.61], [0.0, 0.7, 11.07], [5.5, 4.2, 13.03], [3.67, 0.38, 13.51], [5.5, 3.07, 13.51], [5.5, 1.94, 14.0], [3.67, 0.07, 15.95], [5.5, 1.63, 16.43], [3.67, 4.32, 16.43], [7.33, 3.19, 16.92], [5.5, 1.32, 18.87], [3.67, 2.88, 19.35], [5.5, 0.19, 19.35], [5.5, 4.44, 19.83], [3.65, 2.57, 21.81], [5.5, 4.11, 22.31], [3.67, 1.45, 22.33], [7.33, 0.28, 22.62], [5.48, 3.79, 24.83], [3.67, 0.08, 25.35], [5.62, 2.69, 25.37], [5.78, 1.6, 25.92], [5.5, 7.06, 7.31], [3.67, 8.53, 7.75], [5.5, 5.9, 7.67], [5.5, 10.1, 8.06], [3.67, 8.34, 10.15], [5.5, 9.9, 10.57], [3.67, 7.21, 10.61], [0.0, 6.07, 11.07], [5.5, 9.58, 13.03], [3.67, 5.76, 13.51], [5.5, 8.45, 13.51], [5.5, 7.32, 14.0], [3.67, 5.45, 15.95], [5.5, 7.01, 16.43], [3.67, 9.7, 16.43], [7.33, 8.57, 16.92], [5.5, 6.7, 18.87], [3.67, 8.26, 19.35], [5.5, 5.57, 19.35], [5.5, 9.82, 19.83], [3.67, 7.93, 21.79], [5.47, 9.5, 22.28], [3.68, 6.8, 22.27], [7.31, 5.68, 22.75], [5.47, 9.33, 24.77], [3.67, 5.47, 25.15], [5.46, 8.13, 25.11], [5.46, 6.96, 25.41], [4.4, 7.67, 46.45], [6.39, 9.84, 46.18], [3.35, 4.89, 46.37], [1.2, 5.28, 44.3], [0.84, 9.91, 44.57], [6.01, 6.68, 44.42], [2.44, 8.09, 44.42], [4.81, 0.5, 44.06], [4.8, 4.57, 44.49], [2.09, 1.18, 44.78], [6.49, 2.9, 44.55], [7.02, 10.04, 42.45], [3.42, 4.5, 42.5], [4.47, 7.5, 42.04], [0.93, 2.04, 42.11], [7.01, 5.0, 41.51], [3.34, 10.38, 41.51], [1.16, 9.51, 39.59], [1.1, 5.06, 39.59], [5.9, 8.28, 39.59], [2.74, 6.81, 39.59], [4.83, 4.13, 39.59], [4.77, 10.44, 39.59], [2.23, 2.9, 39.59], [6.41, 1.43, 39.59], [7.02, 4.99, 37.66], [3.35, 10.37, 37.66], [4.5, 7.47, 37.14], [0.83, 2.09, 37.14], [7.01, 9.95, 36.61], [3.34, 4.57, 36.61], [1.17, 5.46, 34.69], [1.11, 9.88, 34.69], [5.9, 6.66, 34.69], [2.76, 8.14, 34.69], [4.84, 0.08, 34.69], [4.78, 4.5, 34.69], [2.23, 1.29, 34.69], [6.43, 2.76, 34.69], [6.98, 9.91, 32.78], [3.35, 4.6, 32.78], [4.65, 7.54, 32.16], [0.83, 2.07, 32.22], [7.1, 5.14, 31.79], [3.33, 10.27, 31.84], [1.15, 9.05, 30.23], [1.13, 5.05, 29.8], [5.78, 8.46, 29.46], [2.86, 6.68, 29.69], [4.8, 4.25, 30.07], [4.52, 10.46, 29.75], [2.26, 2.92, 29.78], [6.07, 1.53, 30.02], [6.89, 4.84, 28.0], [2.73, 10.49, 28.14], [0.46, 1.99, 27.72]], "relaxed_positions_A": [[1.84, 1.68, 7.31], [0.0, 3.15, 7.75], [1.84, 0.52, 7.67], [1.84, 4.72, 8.06], [7.33, 2.97, 10.15], [1.84, 4.52, 10.57], [0.0, 1.83, 10.61], [3.67, 0.7, 11.07], [1.83, 4.2, 13.03], [0.0, 0.38, 13.51], [1.83, 3.07, 13.51], [1.83, 1.94, 14.0], [0.0, 0.07, 15.95], [1.83, 1.63, 16.43], [0.0, 4.32, 16.43], [3.67, 3.19, 16.92], [1.83, 1.32, 18.87], [0.0, 2.88, 19.35], [1.83, 0.19, 19.35], [1.83, 4.44, 19.83], [0.01, 2.59, 21.79], [1.83, 4.15, 22.27], [0.0, 1.44, 22.2], [3.69, 0.34, 22.82], [1.84, 3.93, 24.74], [0.02, 10.73, 24.92], [1.8, 2.75, 25.08], [1.74, 1.58, 25.45], [1.84, 7.06, 7.31], [0.0, 8.53, 7.75], [1.84, 5.9, 7.67], [1.84, 10.1, 8.06], [7.33, 8.34, 10.15], [1.84, 9.9, 10.57], [0.0, 7.21, 10.61], [3.67, 6.07, 11.07], [1.83, 9.58, 13.03], [0.0, 5.76, 13.51], [1.83, 8.45, 13.51], [1.83, 7.32, 14.0], [0.0, 5.45, 15.95], [1.83, 7.01, 16.43], [0.0, 9.7, 16.43], [3.67, 8.57, 16.92], [1.83, 6.7, 18.87], [0.0, 8.26, 19.35], [1.83, 5.57, 19.35], [1.83, 9.82, 19.83], [0.01, 7.95, 21.81], [1.88, 9.5, 22.27], [7.33, 6.81, 22.27], [3.67, 5.66, 22.72], [1.88, 9.3, 24.72], [7.32, 5.53, 25.21], [1.87, 8.12, 25.09], [1.86, 6.95, 25.44], [5.5, 1.68, 7.31], [3.67, 3.15, 7.75], [5.5, 0.52, 7.67], [5.5, 4.72, 8.06], [3.67, 2.97, 10.15], [5.5, 4.52, 10.57], [3.67, 1.83, 10.61], [0.0, 0.7, 11.07], [5.5, 4.2, 13.03], [3.67, 0.38, 13.51], [5.5, 3.07, 13.51], [5.5, 1.94, 14.0], [3.67, 0.07, 15.95], [5.5, 1.63, 16.43], [3.67, 4.32, 16.43], [7.33, 3.19, 16.92], [5.5, 1.32, 18.87], [3.67, 2.88, 19.35], [5.5, 0.19, 19.35], [5.5, 4.44, 19.83], [3.65, 2.57, 21.8], [5.5, 4.11, 22.3], [3.67, 1.45, 22.3], [7.33, 0.28, 22.6], [5.48, 3.8, 24.8], [3.69, 0.07, 25.33], [5.63, 2.69, 25.31], [5.79, 1.58, 25.82], [5.5, 7.06, 7.31], [3.67, 8.53, 7.75], [5.5, 5.9, 7.67], [5.5, 10.1, 8.06], [3.67, 8.34, 10.15], [5.5, 9.9, 10.57], [3.67, 7.21, 10.61], [0.0, 6.07, 11.07], [5.5, 9.58, 13.03], [3.67, 5.76, 13.51], [5.5, 8.45, 13.51], [5.5, 7.32, 14.0], [3.67, 5.45, 15.95], [5.5, 7.01, 16.43], [3.67, 9.7, 16.43], [7.33, 8.57, 16.92], [5.5, 6.7, 18.87], [3.67, 8.26, 19.35], [5.5, 5.57, 19.35], [5.5, 9.82, 19.83], [3.67, 7.93, 21.78], [5.47, 9.49, 22.27], [3.67, 6.8, 22.25], [7.32, 5.67, 22.73], [5.48, 9.34, 24.73], [3.67, 5.49, 25.13], [5.47, 8.14, 25.04], [5.46, 6.96, 25.33], [4.39, 7.68, 46.46], [6.38, 9.85, 46.18], [3.34, 4.9, 46.37], [1.19, 5.29, 44.3], [0.83, 9.92, 44.57], [6.0, 6.69, 44.42], [2.43, 8.1, 44.42], [4.79, 0.51, 44.06], [4.79, 4.58, 44.49], [2.08, 1.19, 44.78], [6.48, 2.91, 44.55], [7.01, 10.05, 42.45], [3.41, 4.51, 42.51], [4.46, 7.51, 42.04], [0.92, 2.05, 42.11], [7.0, 5.01, 41.51], [3.33, 10.39, 41.51], [1.15, 9.52, 39.59], [1.09, 5.07, 39.59], [5.89, 8.29, 39.59], [2.73, 6.82, 39.59], [4.82, 4.14, 39.59], [4.75, 10.45, 39.59], [2.22, 2.91, 39.59], [6.4, 1.44, 39.59], [7.0, 5.0, 37.66], [3.34, 10.38, 37.66], [4.49, 7.48, 37.14], [0.82, 2.1, 37.14], [7.0, 9.96, 36.61], [3.33, 4.58, 36.61], [1.16, 5.47, 34.69], [1.1, 9.89, 34.69], [5.89, 6.67, 34.69], [2.75, 8.15, 34.69], [4.82, 0.09, 34.69], [4.76, 4.51, 34.69], [2.22, 1.3, 34.69], [6.42, 2.77, 34.69], [6.98, 9.91, 32.77], [3.34, 4.6, 32.78], [4.63, 7.55, 32.16], [0.83, 2.07, 32.21], [7.09, 5.14, 31.79], [3.31, 10.29, 31.83], [1.13, 9.09, 30.19], [1.12, 5.06, 29.81], [5.76, 8.45, 29.45], [2.84, 6.7, 29.68], [4.8, 4.25, 30.09], [4.51, 10.46, 29.74], [2.25, 2.93, 29.75], [6.09, 1.52, 29.97], [6.87, 4.85, 27.99], [2.74, 10.53, 28.11], [0.47, 2.05, 27.66]], "largest_force_eV_per_A": 0.072}, "notes_on_the_results": {"warnings": ["Sr₂SnS₄'s bare levels, and so the dipole, are those of its partly filled plane, and may be far from a real surface's. So may the line-up, where the crystals hardly bond."]}, "run_times": ["structure search with the learned potential PET-MAD and D3 (168 atoms): 326 s on 16 vCPUs (AMD EPYC).", "r²SCAN+rVV10 potentials and edges of a bulk crystal in our DFT code, 2 runs (4 to 14 atoms): 5 to 10 s each on 16 vCPUs (AMD EPYC).", "HSE06 band edges of a bulk crystal in our DFT code, 2 runs (4 to 14 atoms): 8 to 14 s each on 16 vCPUs (AMD EPYC, Intel Xeon).", "r²SCAN+rVV10 relaxation of a slab in our DFT code, 3 runs (56 to 168 atoms): 30 to 168 s each on 16 vCPUs (AMD EPYC, Intel Xeon).", "r²SCAN+rVV10 single point of a slab in our DFT code, 3 runs (56 to 168 atoms): 56 to 198 s each on 16 vCPUs (Intel Xeon)."]}